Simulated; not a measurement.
{"material": "P-3m1 Ge₂Sb₂Te₅(0001) on R-3m YOF(0001)", "family": "junctions of semiconductors and insulators", "design": {"substrate": "YOF", "film": "Ge2Sb2Te5", "fit": 1}, "method": "One abrupt interface between two stoichiometric slabs in vacuum, at 0 K, with the film strained to the substrate. Indices are on the axes of each space group's standard setting. Each crystal was relaxed beforehand in r²SCAN+rVV10 in VASP. The learned potential PET-MAD ranked its faces and endings, and with D3 chose the arrangement, and but for magnetic metals and some other magnets set the film's thinning and inner displacements and each slab's far face, which DFT holds as they are. r²SCAN+rVV10 in our DFT code (PAW, 480 eV, dipole correction) relaxed up to 6 Å on each side of the interface, and the same atoms of each slab alone, for up to three pairs of endings. The values are those of the pair with the highest work of separation less the cost of its two cuts, which is the potential's less what the bare slabs gain in DFT. Band edges are those of the unstrained bulk crystals in HSE06, plus any spin–orbit shift from r²SCAN in VASP, lined up by the atoms' potentials in each slab's middle, and followed to the interface along any field there.", "check_against_measurements": {"summary": "The valence offsets were compared with published measurements on 103 pairs, whatever face was measured, and the conduction offsets on 40, many of them derived from measured gaps. They were 0.91 and 0.93 eV off (root mean square). Half of the valence offsets were within 0.38 eV, but 19 missed by over 1 eV, and the worst by 3.9 eV. Sorted afterwards, those with a face that is said to be made neutral by a partly filled plane, or with a warning of a field, did no better than predicting no change, and those with a gap of over 6 eV were about 1.2 eV off. The work and the dipole are unchecked. About a fifth of the library was added after this comparison: most of its magnets, ordered alloys and semimetals, every crystal of over 24 atoms, and those with Pr, Nd or a noble gas.", "properties": {"valence offset": {"bar": "missed, with a mean error in a change of 0.92 eV, against a bar of 0.35 and 1.76 for predicting no change", "least_change_taken_as_resolved": "0.95 eV"}, "conduction offset": {"bar": "missed, with a mean error in a change of 0.70 eV, against a bar of 0.35 and 1.42 for predicting no change", "least_change_taken_as_resolved": "0.95 eV"}}}, "known_limit": "Our DFT code often warns that a k-mesh, which is shifted off Γ, lacks the crystal's symmetry. For 107 bulk crystals with that warning, the HSE06 gaps were within 0.1 eV of VASP's. Its effect on the slabs is untested.", "warnings": ["Spin–orbit coupling may close or invert Ge₂Sb₂Te₅'s gap, which these edges don't allow for, so they may be out by a few tenths of an eV.", "Ge₂Sb₂Te₅ is a small ordered cell, which stands for a crystal whose mixed atoms are usually disordered. Its gap and band edges may differ from a random one's by a few tenths of an eV.", "Nothing tests how far the two crystals would react in time, or whether this interface could be grown. Other faces, endings or oxygen contents can give very different values."], "substrate": {"formula": "YOF", "space_group": "R-3m", "lattice_lengths_A": [3.786, 3.786, 18.832], "face": "(0001)", "cells_in_the_ending": 1, "outer_planes_before_relaxing": "F, Y at 1.0 Å, O at 1.6 Å", "on_the_relaxed_bare_face": "each element's outermost atom lies at a depth of 0.0 Å for F, 1.1 Å for Y and 1.6 Å for O", "hse06_gap_eV": 6.66, "r2scan_rvv10_gap_without_spin_orbit_coupling_eV": 5.47, "spin_orbit_coupling_included": true, "bare_ionisation_energy_eV": 7.53, "bare_electron_affinity_eV": 0.87}, "film": {"formula": "Ge2Sb2Te5", "space_group": "P-3m1", "lattice_lengths_A": [4.243, 4.243, 17.33], "face": "(0001)", "cells_in_the_ending": 1, "outer_planes_before_relaxing": "Te, Sb at 1.7 Å", "on_the_relaxed_bare_face": "each element's outermost atom lies at a depth of 0.0 Å for Te, 1.6 Å for Sb and 5.3 Å for Ge", "note": "The lattice lengths are the unstrained crystal's, and the bare levels the strained film's.", "hse06_gap_eV": 0.33, "r2scan_rvv10_gap_without_spin_orbit_coupling_eV": 0.37, "spin_orbit_coupling_included": true, "bare_ionisation_energy_eV": 4.9, "bare_electron_affinity_eV": 4.57}, "fit": "3 cells of Ge₂Sb₂Te₅(0001) on 4 of YOF(0001), with [01-10] along [1-210], in 49.7 Å² and 126 atoms; the film is strained by +3.0% and +3.0% in the plane and −2.9% along its normal", "values": {"valence_offset_eV": 2.83, "conduction_offset_eV": -3.5, "work_of_separation_J_per_m2": 0.24, "shortest_distance_across_A": 3.19, "interface_dipole_eV": 0.19, "alignment": "straddling (type I), with the lower conduction edge in Ge₂Sb₂Te₅ and the higher valence edge in Ge₂Sb₂Te₅"}, "standard_errors": {}, "definitions": {"valence_offset_eV": "The film's valence edge less the substrate's.", "conduction_offset_eV": "The film's conduction edge less the substrate's.", "work_of_separation_J_per_m2": "The energy to part the interface into two relaxed slabs, with the film still strained.", "shortest_distance_across_A": "The shortest distance between an atom of the substrate and one of the film.", "interface_dipole_eV": "How far joining raises the film's levels against the substrate's, from where a common vacuum level puts them."}, "search": ["the learned potential PET-MAD, with D3's dispersion, relaxed 32 placings, and has a work of separation of 0.26 J/m² for this one", "YOF ends, before relaxing and in one cell of its face, in F, Y at 1.0 Å, O at 1.6 Å", "Ge₂Sb₂Te₅ ends, before relaxing and in one cell of its face, in Te, Sb at 1.7 Å"], "other_endings": [], "bonding": "shortest distance across 3.19 Å (Te–F, the film's atom first); contacts within 1.17 times their covalent radii and 0.7 Å of both atoms' shortest: none", "structure": {"cell_A": [[7.572, 0.0, 0.0], [-3.786, 6.558, 0.0], [0.0, 0.0, 64.8]], "symbols": "F Y O O Y F F Y O O Y F F Y O O Y F F Y O O Y F F Y O O Y F F Y O O Y F F Y O O Y F F Y O O Y F F Y O O Y F F Y O O Y F F Y O O Y F F Y O O Y F Te Sb Te Ge Te Ge Te Sb Te Te Sb Te Ge Te Ge Te Sb Te Te Sb Te Ge Te Ge Te Sb Te Te Sb Te Ge Te Ge Te Sb Te Te Sb Te Ge Te Ge Te Sb Te Te Sb Te Ge Te Ge Te Sb Te", "substrate_atoms": 72, "positions_from_the_learned_potential_A": [[1.9, 1.1, 6.82], [0.0, 2.19, 7.88], [0.0, 0.0, 8.45], [0.0, 2.19, 10.14], [5.68, 3.28, 10.7], [1.89, 1.09, 11.76], [1.89, 3.28, 13.12], [1.89, 1.09, 14.16], [0.0, 2.19, 14.72], [1.89, 1.09, 16.44], [0.0, 2.19, 16.99], [0.0, 0.0, 18.04], [-0.0, 2.19, 19.43], [5.68, 3.28, 20.47], [1.89, 1.09, 21.04], [1.9, 3.29, 22.72], [1.89, 1.1, 23.28], [0.04, 2.2, 24.35], [0.0, 4.38, 6.82], [-1.89, 5.46, 7.88], [-1.89, 3.28, 8.45], [-1.89, 5.47, 10.14], [7.57, 0.0, 10.7], [0.0, 4.37, 11.76], [-0.0, 6.56, 13.12], [0.0, 4.37, 14.16], [-1.89, 5.46, 14.72], [-0.0, 4.37, 16.44], [-1.89, 5.46, 16.99], [-1.89, 3.28, 18.04], [-1.89, 5.47, 19.43], [3.78, 6.56, 20.47], [-0.0, 4.37, 21.04], [3.78, 0.0, 22.72], [-0.0, 4.37, 23.28], [-1.9, 5.43, 24.34], [5.68, 1.1, 6.82], [3.79, 2.19, 7.88], [3.79, 0.0, 8.45], [3.79, 2.19, 10.14], [1.89, 3.28, 10.7], [5.68, 1.09, 11.76], [5.68, 3.28, 13.12], [5.68, 1.09, 14.16], [3.79, 2.19, 14.72], [5.68, 1.09, 16.44], [3.79, 2.19, 16.99], [3.79, 0.0, 18.04], [3.79, 2.19, 19.43], [1.89, 3.28, 20.47], [5.68, 1.09, 21.04], [5.68, 3.27, 22.73], [5.67, 1.09, 23.29], [3.78, 2.18, 24.38], [3.79, 4.38, 6.82], [1.89, 5.46, 7.88], [1.89, 3.28, 8.45], [1.89, 5.47, 10.14], [3.79, 0.0, 10.7], [3.79, 4.37, 11.76], [3.79, 6.56, 13.12], [3.79, 4.37, 14.16], [1.89, 5.46, 14.72], [3.79, 4.37, 16.44], [1.89, 5.46, 16.99], [1.89, 3.28, 18.04], [1.89, 5.46, 19.43], [3.78, 0.0, 20.47], [3.79, 4.37, 21.04], [3.78, 6.56, 22.73], [3.79, 4.37, 23.29], [1.86, 5.48, 24.37], [5.06, 4.23, 57.98], [-0.06, 4.34, 56.33], [6.32, 2.04, 54.36], [4.93, 4.4, 52.71], [0.02, 4.22, 51.01], [6.2, 2.21, 49.33], [5.05, 4.23, 47.7], [-0.07, 4.33, 45.74], [6.31, 2.05, 44.09], [5.04, 4.25, 41.12], [-0.08, 4.35, 39.48], [6.31, 2.05, 37.5], [4.93, 4.4, 35.88], [0.02, 4.22, 34.18], [6.2, 2.21, 32.5], [5.11, 4.25, 30.85], [-0.05, 4.32, 28.89], [6.25, 2.01, 27.26], [1.28, 6.41, 57.98], [3.72, 6.53, 56.33], [2.54, 4.22, 54.36], [4.93, 0.03, 52.71], [3.8, 6.41, 51.01], [2.41, 4.39, 49.33], [1.26, 6.42, 47.7], [3.72, 6.52, 45.74], [2.52, 4.24, 44.09], [1.25, 6.43, 41.12], [3.71, 6.53, 39.48], [2.53, 4.24, 37.5], [4.93, 0.03, 35.88], [3.8, 6.41, 34.18], [2.41, 4.39, 32.5], [1.28, 6.38, 30.84], [3.73, 6.49, 28.88], [2.59, 4.19, 27.22], [1.28, 2.04, 57.98], [3.72, 2.15, 56.33], [-1.25, 6.41, 54.36], [1.15, 2.22, 52.71], [3.8, 2.03, 51.01], [2.41, 0.02, 49.33], [1.26, 2.04, 47.7], [3.72, 2.15, 45.74], [-1.26, 6.42, 44.09], [1.25, 2.06, 41.12], [3.71, 2.16, 39.48], [-1.26, 6.42, 37.5], [1.15, 2.22, 35.88], [3.8, 2.03, 34.18], [2.41, 0.02, 32.5], [1.24, 2.04, 30.85], [3.74, 2.12, 28.89], [-1.22, 6.48, 27.26]], "relaxed_positions_A": [[1.9, 1.1, 6.82], [0.0, 2.19, 7.88], [0.0, 0.0, 8.45], [0.0, 2.19, 10.14], [5.68, 3.28, 10.7], [1.89, 1.09, 11.76], [1.89, 3.28, 13.12], [1.89, 1.09, 14.16], [0.0, 2.19, 14.72], [1.89, 1.09, 16.44], [0.0, 2.19, 16.99], [0.0, 0.0, 18.04], [-0.0, 2.19, 19.41], [5.68, 3.27, 20.45], [1.89, 1.09, 21.01], [1.9, 3.28, 22.7], [1.89, 1.1, 23.26], [0.04, 2.2, 24.31], [0.0, 4.38, 6.82], [-1.89, 5.46, 7.88], [-1.89, 3.28, 8.45], [-1.89, 5.47, 10.14], [7.57, 0.0, 10.7], [0.0, 4.37, 11.76], [0.0, 6.56, 13.12], [0.0, 4.37, 14.16], [-1.89, 5.46, 14.72], [0.0, 4.37, 16.44], [-1.89, 5.46, 16.99], [-1.89, 3.28, 18.04], [-1.89, 5.46, 19.41], [3.78, 6.56, 20.45], [-0.0, 4.37, 21.01], [3.78, 0.0, 22.7], [0.0, 4.37, 23.25], [-1.9, 5.43, 24.3], [5.68, 1.1, 6.82], [3.79, 2.19, 7.88], [3.79, 0.0, 8.45], [3.79, 2.19, 10.14], [1.89, 3.28, 10.7], [5.68, 1.09, 11.76], [5.68, 3.28, 13.12], [5.68, 1.09, 14.16], [3.79, 2.19, 14.72], [5.68, 1.09, 16.44], [3.79, 2.19, 16.99], [3.79, 0.0, 18.04], [3.79, 2.19, 19.41], [1.9, 3.28, 20.45], [5.68, 1.09, 21.01], [5.68, 3.27, 22.7], [5.67, 1.09, 23.27], [3.78, 2.18, 24.33], [3.79, 4.38, 6.82], [1.89, 5.46, 7.88], [1.89, 3.28, 8.45], [1.89, 5.47, 10.14], [3.79, 0.0, 10.7], [3.79, 4.37, 11.76], [3.79, 6.56, 13.12], [3.79, 4.37, 14.16], [1.89, 5.46, 14.72], [3.79, 4.37, 16.44], [1.89, 5.46, 16.99], [1.89, 3.28, 18.04], [1.89, 5.46, 19.41], [3.78, -0.0, 20.45], [3.79, 4.37, 21.01], [3.78, 6.56, 22.71], [3.79, 4.37, 23.27], [1.87, 5.48, 24.32], [5.06, 4.24, 57.97], [-0.06, 4.35, 56.32], [6.32, 2.04, 54.35], [4.93, 4.41, 52.7], [0.01, 4.23, 51.0], [6.2, 2.21, 49.32], [5.04, 4.24, 47.69], [-0.07, 4.34, 45.73], [6.31, 2.06, 44.08], [5.04, 4.25, 41.11], [-0.08, 4.36, 39.47], [6.31, 2.06, 37.49], [4.93, 4.41, 35.87], [0.01, 4.23, 34.17], [6.2, 2.21, 32.49], [5.1, 4.25, 30.85], [-0.06, 4.34, 28.9], [6.26, 2.01, 27.24], [1.27, 6.42, 57.97], [3.72, 6.53, 56.32], [2.54, 4.23, 54.35], [4.93, 0.04, 52.7], [3.8, 6.41, 51.0], [2.41, 4.4, 49.32], [1.26, 6.42, 47.69], [3.72, 6.53, 45.73], [2.52, 4.25, 44.08], [1.25, 6.44, 41.11], [3.71, 6.54, 39.47], [2.52, 4.25, 37.49], [4.93, 0.04, 35.87], [3.8, 6.41, 34.17], [2.41, 4.4, 32.49], [1.28, 6.39, 30.84], [3.72, 6.51, 28.87], [2.58, 4.19, 27.21], [1.27, 2.05, 57.97], [3.72, 2.16, 56.32], [-1.25, 6.42, 54.35], [1.15, 2.22, 52.7], [3.8, 2.04, 51.0], [2.41, 0.03, 49.32], [1.26, 2.05, 47.69], [3.72, 2.15, 45.73], [-1.27, 6.43, 44.08], [1.25, 2.07, 41.11], [3.71, 2.17, 39.47], [-1.26, 6.43, 37.49], [1.15, 2.22, 35.87], [3.8, 2.04, 34.17], [2.41, 0.03, 32.49], [1.25, 2.04, 30.86], [3.74, 2.13, 28.86], [-1.21, 6.46, 27.25]], "largest_force_eV_per_A": 0.075}, "run_times": ["structure search with the learned potential PET-MAD and D3 (126 atoms): 247 s on 16 vCPUs (AMD EPYC).", "r²SCAN+rVV10 potentials and edges of a bulk crystal in our DFT code, 2 runs (6 to 9 atoms): 9 to 11 s each on 16 vCPUs (AMD EPYC).", "HSE06 band edges of a bulk crystal in our DFT code, 2 runs (6 to 9 atoms): 9 to 17 s each on 16 vCPUs (AMD EPYC).", "r²SCAN+rVV10 relaxation of a slab in our DFT code, 3 runs (54 to 126 atoms): 42 to 952 s each on 16 vCPUs (AMD EPYC, Intel Xeon).", "r²SCAN+rVV10 single point of a slab in our DFT code, 3 runs (54 to 126 atoms): 22 to 459 s each on 16 vCPUs (AMD EPYC, Intel Xeon)."]}